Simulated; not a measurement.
{"reaction": "WO2Cl2 + BCl3 → WO(BCl2O)Cl3", "what": "Addition in the gas: the B–Cl bond of BCl3 adds across W=O, with Cl going to W.", "about": "One reaction of two uncharged molecules in the gas. The first is a precursor for atomic layer or chemical vapour deposition, a fragment of one or the product of its earlier exchanges, and the other a co-reactant, etchant, by-product or radical that it may meet. Such reactions run where doses overlap, and are only analogues of those on a surface. The reaction was listed by rule, so the same pair may react faster in another way, and its molecules may never have been made. Each is taken as a monomer, though some, such as BH3 and many of Al's, dimerise. Formulas show which atoms are joined, and no multiple bonds.", "method": {"program": "PySCF 2.15.1, in Gaussian basis sets with density fitting. Elements beyond Kr have scalar-relativistic core potentials, and lighter ones no relativity.", "search": "The learned potential OrbMol-v2 searched each molecule's shapes, conformers and spins. It sought the path from random guesses with the bonds half made, and by drawing the free molecules together, and followed each saddle down on both sides. Isomers of one complex are taken to interconvert freely.", "structures": "The lowest few forms of each molecule and the lowest path's saddles were relaxed in ωB97X-D3(BJ), in def2-TZVP with def2-SVP on C and H. So were that path's intermediates, and the reactants' complex and the deepest one where the potential binds them by over 34 kJ/mol, in one whole spin. That functional also gave the harmonic vibrations (by finite differences), the dipoles, the Mayer bond orders and the Hirshfeld charges, whose free atoms are spherical, spin-restricted Hartree–Fock ones.", "energies": "Single points on those structures in def2-TZVPD, with no counterpoise correction. ωB97M-V is the main method, and each molecule has the spin that is lowest in it. Open shells are unrestricted, and so is a singlet saddle, pair's complex or molecule with a partly filled d shell, where ωB97X-D3(BJ) finds that lower. Those states were tested for stability only in that functional, from which the others start. The d⁰ molecules of Cr, Ru and Os were tested too, unless a doubt says otherwise, but are taken as open shells only where all four functionals prefer that by 8 kJ/mol or more, since exact exchange favours it. Other singlet molecules are restricted and untested. r²SCAN has no exact exchange, and usually puts barriers too low. Spin–orbit coupling is left out, but for the levels of free O, OH and halogen atoms, which are from separate first-order PBE0 runs in our DFT code.", "CCSD(T)": "On restricted Hartree–Fock orbitals with a frozen core, in def2-TZVPP, plus MP2's change on going to def2-QZVPP. It isn't extrapolated to a complete basis. Transition metals' outer s and p shells, and the d shells of Ga to Br and In to I, are correlated in these valence bases with no counterpoise correction, which overbinds their saddles and complexes (by up to 26 kJ/mol, or 39%, in a few tests in MP2).", "thermal_terms": "Ideal gases at 1 bar, of rigid rotors with unscaled harmonic vibrations, each in one conformer. The entropy of modes under about 100 cm⁻¹ is damped by Grimme's formula. All the methods share these terms."}, "known_errors": ["Against measurements on small molecules, ωB97M-V missed three of our five marks. Its reaction enthalpies are off by 7 kJ/mol on average (8%) in 27 cases with no transition metal, which passed, and by 20 (24%) in 14 with one, which missed. Its 16 rates of abstraction are off threefold on average, which passed. Its 12 other rates are off twentyfold, and their changes between like cases by 106%, which missed. The worst are its only two of transition metals: Ti(NMe2)4 with NH3 is ten million times too slow, for no known reason, and Fe(CO)4 with H2, which changes spin, 20,000 times too fast. Its 20 activation energies are off by 7 kJ/mol (42%), which missed. In that order CCSD(T), which lacks that Ti case, is off by 6%, 16%, elevenfold, eightfold and 21%. Four more cases have no calculated rate. Nearly all the rates are of silanes and germanes, and none is of Mo, W, Ru, Rh or Ir, nor of an exchange between centres, a silylation, an addition to an oxo or a transfer of O.", "In 47 random cases with a rate, most of them small, a separate search from other random starts gave one over ten times higher in 1 (2%), by 300,000 times, and over ten times lower in 2.", "DFT refines only the potential's lowest saddle for a stage, unless that fails. "], "molecules": {"WO2Cl2": {"spin": "singlet", "charges_e": ["W +0.78"], "dipole_D": 1.84, "symmetry_number": 2}, "BCl3": {"spin": "singlet", "reacting_bonds": ["B–Cl 1.74 Å, order 1.33"], "charges_e": ["B +0.16"], "dipole_D": 0.0, "symmetry_number": 6}, "WO(BCl2O)Cl3": {"spin": "singlet", "reacting_bonds": ["W–Cl 2.29 Å, order 1.11", "B–O 1.34 Å, order 1.33"], "charges_e": ["W +0.73", "B +0.21"], "dipole_D": 0.94, "symmetry_number": 1}}, "the_parted_bond_in_the_product": "B–Cl 3.41 Å, order 0.00", "reaction_enthalpy_at_298_K_kJ_mol": {"ωB97M-V": -86.5, "PW6B95-D3(BJ)": -92.0, "PBE0-D3(BJ)": -88.2, "r²SCAN-D4": -90.6, "CCSD(T)": -76.8, "range": "15.2 kJ/mol, 18% of their mean size", "signs": "agree"}, "of_which_zero_point_kJ_mol": 5.4, "reaction_entropy_at_298_K_J_mol_K": -169.7, "ωB97M-V_reaction_free_energy_at_1_bar_kJ_mol": {"100 °C": -22.3, "200 °C": -4.2, "300 °C": 13.9, "400 °C": 31.9}, "paths": [{"whole_spin": "singlet", "tries": 240, "path": "The lowest found, which DFT didn't confirm whole, so it has no rate. A lower one may exist.", "stages": [{"no_saddle_in_DFT": "The potential has one between the reactants' complex and the product. DFT converged one from it, but its descents didn't reach those minima.", "electronic_energy_of_the_potentials_saddle_over_the_free_reactants_kJ_mol": {"ωB97M-V": -4.5, "PW6B95-D3(BJ)": -3.3, "PBE0-D3(BJ)": -6.2, "r²SCAN-D4": -6.2, "range": "2.9 kJ/mol, of values near zero", "signs": "agree"}}]}], "run_times": ["search over shapes, conformers and spins, with the learned potential OrbMol-v2, 3 runs (4 to 9 atoms): 11 to 51 s each on 4 vCPUs (AMD EPYC, Intel Xeon).", "ωB97X-D3(BJ) relaxations and vibrations, and single points in four functionals, in PySCF (5 atoms): 180 s on 8 vCPUs (AMD EPYC).", "ωB97X-D3(BJ) relaxations and vibrations, and single points in four functionals, in PySCF (4 atoms): 66 s on 4 vCPUs (AMD EPYC).", "ωB97X-D3(BJ) relaxations and vibrations, and single points in four functionals, in PySCF (9 atoms): 975 s on 16 vCPUs (AMD EPYC).", "search for a reaction's path, with the learned potential OrbMol-v2, 2 runs (9 atoms): 255 to 345 s each on 16 vCPUs (AMD EPYC, Intel Xeon).", "ωB97X-D3(BJ) saddle search and vibrations, and single points in four functionals, in PySCF (9 atoms): 2,757 s on 16 vCPUs (AMD EPYC).", "CCSD(T) in a triple-zeta basis, and MP2 in that and a quadruple-zeta one, in PySCF (5 atoms): 248 s on 8 vCPUs (AMD EPYC).", "CCSD(T) in a triple-zeta basis, and MP2 in that and a quadruple-zeta one, in PySCF (4 atoms): 63 s on 4 vCPUs (AMD EPYC).", "CCSD(T) in a triple-zeta basis, and MP2 in that and a quadruple-zeta one, in PySCF (9 atoms): 2,847 s on 16 vCPUs (AMD EPYC)."]}